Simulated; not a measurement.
{"property": "wetting of a surface by a metal: the energies of its first pseudomorphic layers", "metal": "V", "substrate": "Mo(100)", "series": ["Whole layers on Mo(100), by the metal", "Whole layers of V, by the substrate"], "slab": "The slab was cut from the bulk crystal, and its lowest 2 atoms are held. Its cell has 10 atoms.", "method": "Plane-wave PAW DFT, with a dipole correction, a 15×15 k-mesh and 0.15 eV of Gaussian smearing, from which the energies are extrapolated to none. r²SCAN+rVV10 (cutoff 450 eV) chose the structures. PBEsol (420 eV), rev-vdW-DF2 (420 eV) and RPBE (420 eV) relaxed those again wherever they give a value, with no wider search. Each of these has its own lattice constant. In the DFT code each final energy had a search for lower electronic states with collinear spins, which doesn't try every magnetic order. There is no spin–orbit, zero-point or thermal term, and no vibrations were calculated. The free atom is in each method's lowest state, which needn't be the real atom's.", "search": "Each layer has one atom in the face's smallest cell. It was relaxed from each deep hollow of the best stack so far. Each method then relaxed the best again from a shifted start with no symmetry, while the other places may be saddles. The buried layer began as the first, with its atom and the substrate's top one swapped. The face's smallest cell allows nothing with a longer period, such as a slightly denser or looser layer, a dislocation, a ripple, or an alloy or antiferromagnetic order within a layer, any of which could lie lower. The clean face is unreconstructed too, which favours wetting where the real one reconstructs.", "definitions": "A layer's energy is the best stack's with it less the best without it, for each atom, over the unstrained bulk metal. If the first is negative, a whole layer is lower than large islands on this bare surface, so the metal wets it in equilibrium. If it's positive, this pseudomorphic layer alone doesn't wet.", "known_errors": "This method missed our own mark against measurements. In r²SCAN+rVV10 the first layer's sign gave the observed growth in 29 of 35 pairs, and wrongly said 'wets' in 1 and 'does not wet' in 5, while guessing that metals alone are wetted gets 29. Most of the latter misses are cobalt's. Real growth needn't be in equilibrium, and no nitride or carbide was among those pairs. On twelve of their own faces, metals' layers, which should be zero, were within 0.04 eV of it (about 1% of their cohesive energies). The smallest cell can hold a layer that isn't stable. Growing a stack layer by layer can miss a lower one. ", "doubts": ["Some of these results are doubtful; see the notes after them."], "layers'_energies_over_the_bulk_metal_eV": {"layer 1": {"r²SCAN+rVV10": -0.74, "PBEsol": -0.44, "rev-vdW-DF2": -0.43, "RPBE": -0.48}, "layer 2": {"r²SCAN+rVV10": 0.03, "PBEsol": 0.0, "rev-vdW-DF2": -0.01, "RPBE": 0.0}, "layer 3": {"r²SCAN+rVV10": -0.06, "PBEsol": -0.17, "rev-vdW-DF2": -0.16, "RPBE": -0.14}}, "agreement_on_the_sign": {"layer 1": "all 4 methods agree", "layer 2": "too close to tell, as a value is within 0.04 eV of zero", "layer 3": "all 4 methods agree"}, "first_layer's_change_of_the_surface_energy_J_per_m2": {"r²SCAN+rVV10": -1.2, "PBEsol": -0.72, "rev-vdW-DF2": -0.69, "RPBE": -0.76}, "first_layer's_binding_against_free_atoms_eV": {"r²SCAN+rVV10": 5.65, "PBEsol": 6.42, "rev-vdW-DF2": 5.99, "RPBE": 5.31}, "first_layer_buried_under_the_substrate's_top_layer_over_lying_on_it_eV": {"r²SCAN+rVV10": 0.43, "PBEsol": 0.23, "rev-vdW-DF2": 0.21, "RPBE": 0.28}, "free_atom's_unpaired_electrons": {"r²SCAN+rVV10": 5.0, "PBEsol": 5.0, "rev-vdW-DF2": 5.0, "RPBE": 5.0}, "bulk_metal_cohesive_energy_eV": {"r²SCAN+rVV10": 4.91, "PBEsol": 5.97, "rev-vdW-DF2": 5.56, "RPBE": 4.83}, "in_r²SCAN+rVV10": {"surface_cell_ang": [[3.143, 0.0], [0.0, 3.143]], "bulk_metal": "bcc, with a = 2.975 Å", "principal_strains_of_the_layers_percent": {"against its own bcc (100)": [5.7, 5.7]}, "clean_slab": {"work_function_eV": 3.92}, "with 1 layer": {"neighbours_beneath_from_the_first_layer_up": ["4 Mo at 2.63 Å and 1 Mo at 2.98 Å, and straight above Mo at a depth of 2.98 Å"], "bader_charges_from_the_first_layer_up_e": [0.45], "Hirshfeld_moments_from_the_first_layer_up_muB": [2.02], "top_layer's_d_band_centre_within_-10_to_8_eV_of_the_Fermi_level_eV": 0.89, "work_function_eV": 3.57, "atoms_ang": ["Mo 0.000 0.000 2.000", "Mo 1.572 1.572 3.572", "Mo 0.000 0.000 5.128", "Mo 1.572 1.572 6.698", "Mo 0.000 0.000 8.278", "Mo 1.572 1.572 9.845", "Mo 0.000 0.000 11.424", "Mo 1.572 1.572 12.986", "Mo 0.000 0.000 14.563", "Mo 1.572 1.572 16.143", "V 3.143 3.143 17.545"]}, "with 2 layers": {"neighbours_beneath_from_the_first_layer_up": ["4 Mo at 2.68 Å and 1 Mo at 3.05 Å, and straight above Mo at a depth of 3.05 Å", "4 V at 2.62 Å and 1 Mo at 2.88 Å, and straight above Mo at a depth of 2.88 Å"], "bader_charges_from_the_first_layer_up_e": [0.31, 0.05], "Hirshfeld_moments_from_the_first_layer_up_muB": [0.65, -2.06], "top_layer's_d_band_centre_within_-10_to_8_eV_of_the_Fermi_level_eV": 1.09, "work_function_eV": 3.62, "atoms_ang": ["Mo 0.000 0.000 2.000", "Mo 1.572 1.572 3.572", "Mo 0.000 0.000 5.128", "Mo 1.572 1.572 6.698", "Mo 0.001 0.001 8.277", "Mo 1.573 1.573 9.843", "Mo 0.002 0.002 11.422", "Mo 1.574 1.574 12.987", "Mo 0.003 0.003 14.562", "Mo 1.575 1.575 16.110", "V 3.147 3.147 17.614", "V 4.719 4.719 18.995"]}, "with 3 layers": {"neighbours_beneath_from_the_first_layer_up": ["4 Mo at 2.68 Å and 1 Mo at 3.04 Å, and straight above Mo at a depth of 3.04 Å", "4 V at 2.67 Å and 1 Mo at 2.97 Å, and straight above Mo at a depth of 2.97 Å", "4 V at 2.54 Å and 1 V at 2.71 Å, and straight above V at a depth of 2.71 Å"], "bader_charges_from_the_first_layer_up_e": [0.48, 0.09, -0.11], "Hirshfeld_moments_from_the_first_layer_up_muB": [-0.4, -0.72, 1.43], "top_layer's_d_band_centre_within_-10_to_8_eV_of_the_Fermi_level_eV": 0.8, "work_function_eV": 3.85, "atoms_ang": ["Mo 0.000 0.000 2.000", "Mo 1.572 1.572 3.572", "Mo -0.001 -0.001 5.132", "Mo 1.570 1.570 6.699", "Mo -0.002 -0.002 8.282", "Mo 1.569 1.569 9.842", "Mo -0.003 -0.003 11.431", "Mo 1.569 1.569 12.986", "Mo -0.002 -0.002 14.576", "Mo 1.570 1.570 16.119", "V 3.145 3.145 17.613", "V 4.718 4.718 19.089", "V 6.291 6.291 20.323"]}, "with the buried layer": {"top_atoms_ang": ["Mo 1.572 1.572 12.993", "Mo 0.000 0.000 14.539", "V 1.572 1.572 16.088", "Mo 3.143 3.143 17.429"]}}, "notes_on_the_results": {"doubts": ["The program questioned the state or energy of the free atom in PBEsol (fractionally_occupied_shell) and the free atom in rev-vdW-DF2 (fractionally_occupied_shell).", "The clean slab is magnetic in r²SCAN+rVV10, which may be an artefact, and the energies there include whatever of that magnetism the metal quenches."]}, "run_times": ["r²SCAN+rVV10 relaxation of a bulk metal in the DFT code, 2 runs (1 atoms): 9 to 10 s each on 8 vCPUs (AMD EPYC).", "r²SCAN+rVV10 relaxation of a clean slab (10 atoms): 305 s on 16 vCPUs (AMD EPYC).", "r²SCAN+rVV10 relaxation of whole layers, with the search for lower states, in the DFT code, 4 runs (11 to 13 atoms): 500 to 973 s each on 8 vCPUs (AMD EPYC).", "r²SCAN+rVV10 relaxation of whole layers from a shifted start, with no symmetry, in the DFT code, 8 runs (11 to 13 atoms): 187 to 861 s each on 8 vCPUs (AMD EPYC).", "PBEsol relaxation of a bulk metal in the DFT code, 2 runs (1 atoms): 7 to 11 s each on 8 vCPUs (AMD EPYC).", "PBEsol relaxation of a clean slab (10 atoms): 18 s on 16 vCPUs (AMD EPYC).", "PBEsol relaxation of whole layers, with the search for lower states, in the DFT code, 4 runs (11 to 13 atoms): 111 to 164 s each on 8 vCPUs (AMD EPYC).", "PBEsol relaxation of whole layers from a shifted start, with no symmetry, in the DFT code, 4 runs (11 to 13 atoms): 73 to 189 s each on 8 vCPUs (AMD EPYC).", "rev-vdW-DF2 relaxation of a bulk metal in the DFT code, 2 runs (1 atoms): 7 to 11 s each on 8 vCPUs (AMD EPYC).", "rev-vdW-DF2 relaxation of a clean slab (10 atoms): 24 s on 16 vCPUs (AMD EPYC).", "rev-vdW-DF2 relaxation of whole layers, with the search for lower states, in the DFT code, 4 runs (11 to 13 atoms): 154 to 220 s each on 8 vCPUs (AMD EPYC).", "rev-vdW-DF2 relaxation of whole layers from a shifted start, with no symmetry, in the DFT code, 4 runs (11 to 13 atoms): 88 to 172 s each on 8 vCPUs (AMD EPYC).", "RPBE relaxation of a bulk metal in the DFT code, 2 runs (1 atoms): 7 to 10 s each on 8 vCPUs (AMD EPYC).", "RPBE relaxation of a clean slab (10 atoms): 20 s on 16 vCPUs (AMD EPYC).", "RPBE relaxation of whole layers, with the search for lower states, in the DFT code, 4 runs (11 to 13 atoms): 233 to 312 s each on 8 vCPUs (AMD EPYC).", "RPBE relaxation of whole layers from a shifted start, with no symmetry, in the DFT code, 4 runs (11 to 13 atoms): 149 to 341 s each on 8 vCPUs (AMD EPYC).", "r²SCAN+rVV10 single point of a clean slab, with the search for lower states, in the DFT code (10 atoms): 146 s on 16 vCPUs (AMD EPYC).", "r²SCAN+rVV10 states of a free atom in the DFT code (1 atoms): 68 s on 8 vCPUs (AMD EPYC).", "PBEsol single point of a clean slab, with the search for lower states, in the DFT code (10 atoms): 52 s on 16 vCPUs (AMD EPYC).", "PBEsol states of a free atom in the DFT code (1 atoms): 22 s on 8 vCPUs (AMD EPYC).", "rev-vdW-DF2 single point of a clean slab, with the search for lower states, in the DFT code (10 atoms): 54 s on 16 vCPUs (AMD EPYC).", "rev-vdW-DF2 states of a free atom in the DFT code (1 atoms): 48 s on 8 vCPUs (AMD EPYC).", "RPBE single point of a clean slab, with the search for lower states, in the DFT code (10 atoms): 62 s on 16 vCPUs (AMD EPYC).", "RPBE states of a free atom in the DFT code (1 atoms): 31 s on 8 vCPUs (AMD EPYC)."]}